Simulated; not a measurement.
{"series": "On ZnF₂(110), one Zn atom takes one N₂H₄ after another", "what_changes": "their number", "about": "These values are gathered from the members' own records, and the series may have further members that aren't given here. A pair of members is compared in the methods that have both. The methods disagree on it if two put it in opposite orders, each by more than any stated margin, and it's otherwise too close to tell if one is within that margin. Signs are counted likewise. A percentage is null where the mean size is within the margin. Agreement between methods doesn't show that they're right.", "quantities": [{"quantity": "the energy to take up the last ligand, in eV", "methods_and_checks": ["A model of a step in thermal atomic layer etching. Materials and reagents are varied systematically, so this pair needn't be a known or workable etch. Each value is the energy of its equation's right side less the left, so a large positive one is a very unfavourable step. What isn't in square brackets is a gas. Each gas is the one written molecule, though some would condense or form dimers, as those of Al and Ga do strongly. Plane-wave PAW DFT, with no zero-point terms. Learned potentials proposed the structures, r²SCAN+rVV10 converged them, and any other method is a single point on those. RPBE has no dispersion term, so can put a state that dispersion binds, as it does a large adsorbed molecule, far too high. This sort of step hasn't been checked against measurements on surfaces. With two or more ligands on the atom, one search alone can miss a far lower form. "], "members": [{"member": "1", "note": "[surface] + N₂H₄ → [Zn with 1 N₂H₄].", "r²SCAN+rVV10": -2.36, "HSE06-D3(BJ)": -2.11, "rev-vdW-DF2": -2.1, "RPBE": -1.21, "ωB97M-V": -2.25}, {"member": "2", "note": "[Zn with 1 N₂H₄] + N₂H₄ → [Zn with 2 N₂H₄]. By a learned potential, the surface with 2 N₂H₄ on its Zn atom is metastable by about 0.9 eV.", "r²SCAN+rVV10": -0.77, "HSE06-D3(BJ)": -0.66, "rev-vdW-DF2": -0.72, "RPBE": -0.22, "ωB97M-V": -0.73}], "agreement": {"margin": 0.03, "all methods but RPBE": {"on_each_member's_sign": {"agree": 2, "disagree": 0}, "on_each_pair's_order": {"agree": 1, "disagree": 0}}, "all methods": {"on_each_member's_sign": {"agree": 2, "disagree": 0}, "on_each_pair's_order": {"agree": 1, "disagree": 0}}, "HSE06-D3(BJ) against r²SCAN+rVV10": {"on_each_member's_sign": {"agree": 2, "disagree": 0}, "on_each_pair's_order": {"agree": 1, "disagree": 0}, "mean_difference": 0.18, "mean_absolute_difference_as_percent_of_the_mean_size": 11.5, "mean_absolute_difference_in_changes_between_members_as_percent_of_their_mean_size": 8.8}, "rev-vdW-DF2 against r²SCAN+rVV10": {"on_each_member's_sign": {"agree": 2, "disagree": 0}, "on_each_pair's_order": {"agree": 1, "disagree": 0}, "mean_difference": 0.155, "mean_absolute_difference_as_percent_of_the_mean_size": 9.9, "mean_absolute_difference_in_changes_between_members_as_percent_of_their_mean_size": 13.2}, "ωB97M-V against r²SCAN+rVV10": {"on_each_member's_sign": {"agree": 2, "disagree": 0}, "on_each_pair's_order": {"agree": 1, "disagree": 0}, "mean_difference": 0.075, "mean_absolute_difference_as_percent_of_the_mean_size": 4.8, "mean_absolute_difference_in_changes_between_members_as_percent_of_their_mean_size": 4.4}, "RPBE against r²SCAN+rVV10": {"on_each_member's_sign": {"agree": 2, "disagree": 0}, "on_each_pair's_order": {"agree": 1, "disagree": 0}, "mean_difference": 0.85, "mean_absolute_difference_as_percent_of_the_mean_size": 54.3, "mean_absolute_difference_in_changes_between_members_as_percent_of_their_mean_size": 37.7}}}, {"quantity": "the energy for the atom to leave with its ligands, in eV", "methods_and_checks": ["A model of a step in thermal atomic layer etching. Materials and reagents are varied systematically, so this pair needn't be a known or workable etch. Each value is the energy of its equation's right side less the left, so a large positive one is a very unfavourable step. What isn't in square brackets is a gas. Each gas is the one written molecule, though some would condense or form dimers, as those of Al and Ga do strongly. Plane-wave PAW DFT, with no zero-point terms. Learned potentials proposed the structures, r²SCAN+rVV10 converged them, and any other method is a single point on those. RPBE has no dispersion term, so can put a state that dispersion binds, as it does a large adsorbed molecule, far too high. This sort of step hasn't been checked against measurements on surfaces. With two or more ligands on the atom, one search alone can miss a far lower form. "], "members": [{"member": "1", "note": "[Zn with 1 N₂H₄] → [vacancy] + ZnF₂(N₂H₄). In r²SCAN+rVV10 the vacancy can heal by 0.7 eV.", "r²SCAN+rVV10": 5.28, "HSE06-D3(BJ)": 4.67, "rev-vdW-DF2": 4.25, "RPBE": 2.34, "ωB97M-V": 5.06}, {"member": "2", "note": "[Zn with 2 N₂H₄] → [vacancy] + ZnF₂(N₂H₄)₂. By a learned potential, the surface with 2 N₂H₄ on its Zn atom is metastable by about 0.9 eV. In r²SCAN+rVV10 the vacancy can heal by 0.7 eV.", "r²SCAN+rVV10": 4.9, "HSE06-D3(BJ)": 4.31, "rev-vdW-DF2": 4.0, "RPBE": 1.95, "ωB97M-V": 4.72}], "agreement": {"margin": 0.03, "all methods but RPBE": {"on_each_member's_sign": {"agree": 2, "disagree": 0}, "on_each_pair's_order": {"agree": 1, "disagree": 0}}, "all methods": {"on_each_member's_sign": {"agree": 2, "disagree": 0}, "on_each_pair's_order": {"agree": 1, "disagree": 0}}, "HSE06-D3(BJ) against r²SCAN+rVV10": {"on_each_member's_sign": {"agree": 2, "disagree": 0}, "on_each_pair's_order": {"agree": 1, "disagree": 0}, "mean_difference": -0.6, "mean_absolute_difference_as_percent_of_the_mean_size": 11.8, "mean_absolute_difference_in_changes_between_members_as_percent_of_their_mean_size": 5.3}, "rev-vdW-DF2 against r²SCAN+rVV10": {"on_each_member's_sign": {"agree": 2, "disagree": 0}, "on_each_pair's_order": {"agree": 1, "disagree": 0}, "mean_difference": -0.965, "mean_absolute_difference_as_percent_of_the_mean_size": 19.0, "mean_absolute_difference_in_changes_between_members_as_percent_of_their_mean_size": 34.2}, "ωB97M-V against r²SCAN+rVV10": {"on_each_member's_sign": {"agree": 2, "disagree": 0}, "on_each_pair's_order": {"agree": 1, "disagree": 0}, "mean_difference": -0.2, "mean_absolute_difference_as_percent_of_the_mean_size": 3.9, "mean_absolute_difference_in_changes_between_members_as_percent_of_their_mean_size": 10.5}, "RPBE against r²SCAN+rVV10": {"on_each_member's_sign": {"agree": 2, "disagree": 0}, "on_each_pair's_order": {"agree": 1, "disagree": 0}, "mean_difference": -2.95, "mean_absolute_difference_as_percent_of_the_mean_size": 57.9, "mean_absolute_difference_in_changes_between_members_as_percent_of_their_mean_size": 2.6}}}, {"quantity": "the energy of the whole removal from this site, in eV", "methods_and_checks": ["A model of a step in thermal atomic layer etching. Materials and reagents are varied systematically, so this pair needn't be a known or workable etch. Each value is the energy of its equation's right side less the left, so a large positive one is a very unfavourable step. What isn't in square brackets is a gas. Each gas is the one written molecule, though some would condense or form dimers, as those of Al and Ga do strongly. Plane-wave PAW DFT, with no zero-point terms. Learned potentials proposed the structures, r²SCAN+rVV10 converged them, and any other method is a single point on those. RPBE has no dispersion term, so can put a state that dispersion binds, as it does a large adsorbed molecule, far too high. This sort of step hasn't been checked against measurements on surfaces. With two or more ligands on the atom, one search alone can miss a far lower form. "], "members": [{"member": "1", "note": "[surface] + N₂H₄ → [vacancy] + ZnF₂(N₂H₄). In r²SCAN+rVV10 the vacancy can heal by 0.7 eV.", "r²SCAN+rVV10": 2.92, "HSE06-D3(BJ)": 2.56, "rev-vdW-DF2": 2.16, "RPBE": 1.13, "ωB97M-V": 2.81}, {"member": "2", "note": "[surface] + 2 N₂H₄ → [vacancy] + ZnF₂(N₂H₄)₂. In r²SCAN+rVV10 the vacancy can heal by 0.7 eV.", "r²SCAN+rVV10": 1.78, "HSE06-D3(BJ)": 1.54, "rev-vdW-DF2": 1.18, "RPBE": 0.52, "ωB97M-V": 1.74}], "agreement": {"margin": 0.03, "all methods but RPBE": {"on_each_member's_sign": {"agree": 2, "disagree": 0}, "on_each_pair's_order": {"agree": 1, "disagree": 0}}, "all methods": {"on_each_member's_sign": {"agree": 2, "disagree": 0}, "on_each_pair's_order": {"agree": 1, "disagree": 0}}, "HSE06-D3(BJ) against r²SCAN+rVV10": {"on_each_member's_sign": {"agree": 2, "disagree": 0}, "on_each_pair's_order": {"agree": 1, "disagree": 0}, "mean_difference": -0.3, "mean_absolute_difference_as_percent_of_the_mean_size": 12.8, "mean_absolute_difference_in_changes_between_members_as_percent_of_their_mean_size": 10.5}, "rev-vdW-DF2 against r²SCAN+rVV10": {"on_each_member's_sign": {"agree": 2, "disagree": 0}, "on_each_pair's_order": {"agree": 1, "disagree": 0}, "mean_difference": -0.68, "mean_absolute_difference_as_percent_of_the_mean_size": 28.9, "mean_absolute_difference_in_changes_between_members_as_percent_of_their_mean_size": 14.0}, "ωB97M-V against r²SCAN+rVV10": {"on_each_member's_sign": {"agree": 2, "disagree": 0}, "on_each_pair's_order": {"agree": 1, "disagree": 0}, "mean_difference": -0.075, "mean_absolute_difference_as_percent_of_the_mean_size": 3.2, "mean_absolute_difference_in_changes_between_members_as_percent_of_their_mean_size": 6.1}, "RPBE against r²SCAN+rVV10": {"on_each_member's_sign": {"agree": 2, "disagree": 0}, "on_each_pair's_order": {"agree": 1, "disagree": 0}, "mean_difference": -1.52, "mean_absolute_difference_as_percent_of_the_mean_size": 64.9, "mean_absolute_difference_in_changes_between_members_as_percent_of_their_mean_size": 46.5}}}, {"quantity": "the energy of the whole removal from the bulk crystal, in eV", "methods_and_checks": ["A model of a step in thermal atomic layer etching. Materials and reagents are varied systematically, so this pair needn't be a known or workable etch. Each value is the energy of its equation's right side less the left, so a large positive one is a very unfavourable step. What isn't in square brackets is a gas. Each gas is the one written molecule, though some would condense or form dimers, as those of Al and Ga do strongly. Plane-wave PAW DFT, with no zero-point terms. Learned potentials proposed the structures, r²SCAN+rVV10 converged them, and any other method is a single point on those. RPBE has no dispersion term, so can put a state that dispersion binds, as it does a large adsorbed molecule, far too high. This sort of step hasn't been checked against measurements on surfaces. With two or more ligands on the atom, one search alone can miss a far lower form. "], "members": [{"member": "1", "note": "[Zn's share of the crystal] + N₂H₄ → ZnF₂(N₂H₄).", "r²SCAN+rVV10": 1.74, "HSE06-D3(BJ)": 1.55, "rev-vdW-DF2": 1.23, "RPBE": 0.58, "ωB97M-V": 1.69}, {"member": "2", "note": "[Zn's share of the crystal] + 2 N₂H₄ → ZnF₂(N₂H₄)₂.", "r²SCAN+rVV10": 0.6, "HSE06-D3(BJ)": 0.53, "rev-vdW-DF2": 0.26, "RPBE": -0.03, "ωB97M-V": 0.62}], "agreement": {"margin": 0.03, "all methods but RPBE": {"on_each_member's_sign": {"agree": 2, "disagree": 0}, "on_each_pair's_order": {"agree": 1, "disagree": 0}}, "all methods": {"on_each_member's_sign": {"agree": 1, "disagree": 0, "too_close_to_tell": 1}, "on_each_pair's_order": {"agree": 1, "disagree": 0}}, "HSE06-D3(BJ) against r²SCAN+rVV10": {"on_each_member's_sign": {"agree": 2, "disagree": 0}, "on_each_pair's_order": {"agree": 1, "disagree": 0}, "mean_difference": -0.13, "mean_absolute_difference_as_percent_of_the_mean_size": 11.1, "mean_absolute_difference_in_changes_between_members_as_percent_of_their_mean_size": 10.5}, "rev-vdW-DF2 against r²SCAN+rVV10": {"on_each_member's_sign": {"agree": 2, "disagree": 0}, "on_each_pair's_order": {"agree": 1, "disagree": 0}, "mean_difference": -0.425, "mean_absolute_difference_as_percent_of_the_mean_size": 36.3, "mean_absolute_difference_in_changes_between_members_as_percent_of_their_mean_size": 14.9}, "ωB97M-V against r²SCAN+rVV10": {"on_each_member's_sign": {"agree": 2, "disagree": 0}, "on_each_pair's_order": {"agree": 1, "disagree": 0}, "mean_difference": -0.015, "mean_absolute_difference_as_percent_of_the_mean_size": 3.0, "mean_absolute_difference_in_changes_between_members_as_percent_of_their_mean_size": 6.1}, "RPBE against r²SCAN+rVV10": {"on_each_member's_sign": {"agree": 1, "disagree": 0, "too_close_to_tell": 1}, "on_each_pair's_order": {"agree": 1, "disagree": 0}, "mean_difference": -0.895, "mean_absolute_difference_as_percent_of_the_mean_size": 76.5, "mean_absolute_difference_in_changes_between_members_as_percent_of_their_mean_size": 46.5}}}]}